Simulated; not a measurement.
{"series": "Thermal ALD on ZrSi₂(021) from ZrCl4", "what_changes": "the co-reactant", "about": "These values are gathered from the members' own records, and the series may have further members that aren't given here. A pair of members is compared in the methods that have both. The methods disagree on it if two put it in opposite orders, each by more than any stated margin, and it's otherwise too close to tell if one is within that margin. Signs are counted likewise. A percentage is null where the mean size is within the margin. Agreement between methods doesn't show that they're right.", "quantities": [{"quantity": "the lowest temperature at which the film grows, limited or not, in K", "methods_and_checks": ["Our own mean-field simulations of thermal ALD on one face of the film, every 25 °C from 50 to 650 °C, with rate constants from plane-wave DFT: rev-vdW-DF2's structures and vibrations, and each functional's single points. Doses are 10 Pa of the precursor for 2 s and 100 Pa of each co-reactant for 10 s. optB88-vdW is close kin to rev-vdW-DF2, and RPBE has no dispersion, which can give a molecule a false barrier to landing. The model has only the film's own surface and buries free carbon only where a quantity says so, so it can miss the decomposition that ends a real window. It assumes that by-products never return, so that an uphill cycle can run, that a dose of Si or B limits itself, and that just one layer of a compound film can react in a cycle, and mixes freely. It also assumes that H and a co-reactant's own species don't crowd the precursor's, though in DFT's layers they do. Many windows rest on that, so a note gives rev-vdW-DF2's value with shared crowding where it differs. Each cycle has its own list of steps, whose choice can change a carbon-bearing precursor's growth hundreds of times, and decide whether there is any. A full layer can jam, since a step's products need their whole size in it, which can give a false lack of growth. Growth can be very sensitive to those sizes: making one residue 7% smaller cut one cycle's a hundredfold, and giving fragments that differ only in H their own sizes, in place of one, moved some onsets by over 200 K, in several functionals alike. Growth counts as the film's where it's near its composition, the precursor doesn't go on depositing with its residues, and no one foreign solid stays favoured, with over one atom a nm² of its foreign elements on the face, through all the doses (in unlimited growth, the precursor's) of the last cycle, or of most of the last ones where they swing. One usually is after some dose, so a real film may be impure. Growth doesn't count as self-limited where a longer dose of the precursor, or of a co-reactant with Al or Zn, was found to raise the deposit steeply, to several layers. All four functionals put every checked deposition from a halide, a carbonyl or RuO4 too far uphill, by about half of its enthalpy's mean size, so a lack of growth, or etching, may be false even where they agree. This model missed our pass mark against published processes (70% of each outcome right, and temperatures within 50 K, better than guessing their median and 75% in order). So did an earlier version, whose cases guided its changes. It ran at its own doses, on flat faces, and is fitted to no case, but wasn't built blind to any. Growth counted, self-limited or not, at any temperature that the paper tried, unless one foreign solid stayed favoured. The figures are rev-vdW-DF2's. Its new cases are too few for a pass. Of 6 processes that grew the metal, it grew it in 3, but all of those are just old cases with one more dose. In 6 that grew an oxide or a nitride, it grew no metal, but nothing else either. For 7 precursors, its temperatures of decomposition were a mean 219 K from the published ones (42% of the absolute temperature; +162 K with its sign), or 120 K (23%; +40 K) if their carbon can become graphite, against 85 K for guessing their median. Many of the published ones are only upper bounds, and one is disputed. On the old cases, which are no test of the changes, it grew the metal in 19 of the 24 that did (RPBE in 4, and rev-vdW-DF2 in 2 if every adsorbate crowds every other), and wrongly in 3 of the 11 that didn't. It was off by 78 K (16%; +58 K) in 18 lowest reported temperatures of growth, against 47 K for guessing, and by 267 K (50%; +255 K) in 8 of decomposition, or 126 K (24%; +37 K) with graphite, against 86 K. Temperatures outside 50 to 650 °C count as those ends, and without graphite 9 of the 15 precursors didn't decompose below 650 °C. Most of the processes that grew the metal burn the ligands of Ru, Rh or Ir, and none confirms the model's growth from a chloride, or of a silicide or an aluminide. The model also missed our pass mark on published processes for Co, Cu, Ni, Pt, W and four nitrides, with no silicide or aluminide among them. They were listed beforehand, but the model was then changed after runs on closely related cycles, and a few weren't calculated. In rev-vdW-DF2 it grew the metal in 13 of 15 that did (7 if every adsorbate crowds every other, and 4 in RPBE), though two of those were only a Cu precursor's own decomposition. The count stayed at 13 until more of nitrogen's steps were added, which made it 14, but that came after these results had been seen, so the gain is no test. It grew the metal in just 2 of 12 more that had been set aside as poorer tests. It grew a conducting nitride in 2 of 10 that did, and only from 450 °C. Of 28 that gave an oxide, another nitride or nothing, it wrongly grew the conductor in 11 (4 with that crowding), and nothing in 14. With O₂ or O₃ as the only co-reactant, all 12 processes of Co, Cu, Ni and W really gave oxides, but it gave the metal in 7. It was off by a mean 122 K (23% of the absolute temperature; +89 K with its sign) in 11 lowest reported temperatures of growth, most of all on the nitrides, against 79 K for guessing their median. In 11 temperatures of decomposition, many only bounds and none on Cu or Ni, it was off by 264 K (51%; +264 K), or 135 K (26%; +84 K) with graphite, against 66 K. Those figures count as 650 °C the 2 that didn't grow below that, and the 7 that didn't decompose (1 with graphite)."], "members": [{"member": "Si2Cl6 and then H2", "note": "None up to 923 K in r²SCAN+rVV10, optB88-vdW and RPBE. With shared crowding, none.", "rev-vdW-DF2": 723.0}, {"member": "Si2H6", "note": "None up to 923 K in RPBE. With shared crowding, 798 K. Whether the film grows up to 400 °C in rev-vdW-DF2 is reversed if a metal atom can join or leave the film with one halogen, as at a kink.", "rev-vdW-DF2": 698.0, "r²SCAN+rVV10": 798.0, "optB88-vdW": 673.0}, {"member": "Si3H8", "note": "None up to 923 K in RPBE. With shared crowding, 773 K. Whether the film grows up to 400 °C in rev-vdW-DF2 is reversed if a metal atom can join or leave the film with one halogen, as at a kink.", "rev-vdW-DF2": 698.0, "r²SCAN+rVV10": 798.0, "optB88-vdW": 673.0}, {"member": "SiCl4 and then H2", "note": "None up to 923 K in RPBE. With shared crowding, none. ", "rev-vdW-DF2": 723.0, "r²SCAN+rVV10": 773.0, "optB88-vdW": 723.0}, {"member": "SiH2Cl2", "note": "None up to 923 K in RPBE. With shared crowding, none. Near or below the simulated amounts of Cl*, DFT's layers rebuild the face or react, so their saturation is unsure, and a real face may go on reacting.", "rev-vdW-DF2": 748.0, "r²SCAN+rVV10": 798.0, "optB88-vdW": 773.0}, {"member": "SiH2I2", "note": "None up to 923 K in RPBE. With shared crowding, 898 K. ", "r²SCAN+rVV10": 798.0, "optB88-vdW": 873.0}, {"member": "SiH3CH3", "note": "None up to 923 K in rev-vdW-DF2, r²SCAN+rVV10, optB88-vdW and RPBE. With shared crowding, 773 K. The cycles already deposit from 798 K in rev-vdW-DF2 (solid C), 923 K in r²SCAN+rVV10 (solid C) and 773 K in optB88-vdW (solid C), and only the favouring of that solid keeps this from counting. How much of it would form wasn't calculated. "}, {"member": "SiH3Cl", "note": "None up to 923 K in RPBE. Whether the film grows up to 400 °C in rev-vdW-DF2 is reversed if a metal atom can join or leave the film with one halogen, as at a kink. Near or below the simulated amounts of Cl*, DFT's layers rebuild the face or react, so their saturation is unsure, and a real face may go on reacting.", "rev-vdW-DF2": 698.0, "r²SCAN+rVV10": 798.0, "optB88-vdW": 698.0}, {"member": "SiH3N(CH3)2", "note": "None up to 923 K in rev-vdW-DF2, r²SCAN+rVV10, optB88-vdW and RPBE. With shared crowding, 773 K. The cycles already deposit from 748 K in rev-vdW-DF2 (solid C), 873 K in r²SCAN+rVV10 (solid SiC) and 748 K in optB88-vdW (solid C), and only the favouring of that solid keeps this from counting. How much of it would form wasn't calculated. Near or below the simulated amounts of N*, DFT's layers rebuild the face or react, so their saturation is unsure, and a real face may go on reacting."}, {"member": "SiH4", "note": "None up to 923 K in RPBE. With shared crowding, 773 K. Whether the film grows up to 400 °C in rev-vdW-DF2 is reversed if a metal atom can join or leave the film with one halogen, as at a kink.", "rev-vdW-DF2": 698.0, "r²SCAN+rVV10": 798.0, "optB88-vdW": 673.0}, {"member": "SiH4 and then H2", "note": "None up to 923 K in RPBE. With shared crowding, 773 K. ", "rev-vdW-DF2": 673.0, "r²SCAN+rVV10": 723.0, "optB88-vdW": 673.0}, {"member": "SiHCl3 and then H2", "note": "None up to 923 K in rev-vdW-DF2, r²SCAN+rVV10, optB88-vdW and RPBE. In rev-vdW-DF2 at 300 to 400 °C a dose converts or removes nearly all of the main solid in the one layer within reach, so with a deeper reach it might go on. Near or below the simulated amounts of Cl*, DFT's layers rebuild the face or react, so their saturation is unsure, and a real face may go on reacting."}]}, {"quantity": "the width of the film's window of self-limited growth up to 400 °C, in K (25 for each temperature in it)", "methods_and_checks": ["Our own mean-field simulations of thermal ALD on one face of the film, every 25 °C from 50 to 650 °C, with rate constants from plane-wave DFT: rev-vdW-DF2's structures and vibrations, and each functional's single points. Doses are 10 Pa of the precursor for 2 s and 100 Pa of each co-reactant for 10 s. optB88-vdW is close kin to rev-vdW-DF2, and RPBE has no dispersion, which can give a molecule a false barrier to landing. The model has only the film's own surface and buries free carbon only where a quantity says so, so it can miss the decomposition that ends a real window. It assumes that by-products never return, so that an uphill cycle can run, that a dose of Si or B limits itself, and that just one layer of a compound film can react in a cycle, and mixes freely. It also assumes that H and a co-reactant's own species don't crowd the precursor's, though in DFT's layers they do. Many windows rest on that, so a note gives rev-vdW-DF2's value with shared crowding where it differs. Each cycle has its own list of steps, whose choice can change a carbon-bearing precursor's growth hundreds of times, and decide whether there is any. A full layer can jam, since a step's products need their whole size in it, which can give a false lack of growth. Growth can be very sensitive to those sizes: making one residue 7% smaller cut one cycle's a hundredfold, and giving fragments that differ only in H their own sizes, in place of one, moved some onsets by over 200 K, in several functionals alike. Growth counts as the film's where it's near its composition, the precursor doesn't go on depositing with its residues, and no one foreign solid stays favoured, with over one atom a nm² of its foreign elements on the face, through all the doses (in unlimited growth, the precursor's) of the last cycle, or of most of the last ones where they swing. One usually is after some dose, so a real film may be impure. Growth doesn't count as self-limited where a longer dose of the precursor, or of a co-reactant with Al or Zn, was found to raise the deposit steeply, to several layers. All four functionals put every checked deposition from a halide, a carbonyl or RuO4 too far uphill, by about half of its enthalpy's mean size, so a lack of growth, or etching, may be false even where they agree. This model missed our pass mark against published processes (70% of each outcome right, and temperatures within 50 K, better than guessing their median and 75% in order). So did an earlier version, whose cases guided its changes. It ran at its own doses, on flat faces, and is fitted to no case, but wasn't built blind to any. Growth counted, self-limited or not, at any temperature that the paper tried, unless one foreign solid stayed favoured. The figures are rev-vdW-DF2's. Its new cases are too few for a pass. Of 6 processes that grew the metal, it grew it in 3, but all of those are just old cases with one more dose. In 6 that grew an oxide or a nitride, it grew no metal, but nothing else either. For 7 precursors, its temperatures of decomposition were a mean 219 K from the published ones (42% of the absolute temperature; +162 K with its sign), or 120 K (23%; +40 K) if their carbon can become graphite, against 85 K for guessing their median. Many of the published ones are only upper bounds, and one is disputed. On the old cases, which are no test of the changes, it grew the metal in 19 of the 24 that did (RPBE in 4, and rev-vdW-DF2 in 2 if every adsorbate crowds every other), and wrongly in 3 of the 11 that didn't. It was off by 78 K (16%; +58 K) in 18 lowest reported temperatures of growth, against 47 K for guessing, and by 267 K (50%; +255 K) in 8 of decomposition, or 126 K (24%; +37 K) with graphite, against 86 K. Temperatures outside 50 to 650 °C count as those ends, and without graphite 9 of the 15 precursors didn't decompose below 650 °C. Most of the processes that grew the metal burn the ligands of Ru, Rh or Ir, and none confirms the model's growth from a chloride, or of a silicide or an aluminide. The model also missed our pass mark on published processes for Co, Cu, Ni, Pt, W and four nitrides, with no silicide or aluminide among them. They were listed beforehand, but the model was then changed after runs on closely related cycles, and a few weren't calculated. In rev-vdW-DF2 it grew the metal in 13 of 15 that did (7 if every adsorbate crowds every other, and 4 in RPBE), though two of those were only a Cu precursor's own decomposition. The count stayed at 13 until more of nitrogen's steps were added, which made it 14, but that came after these results had been seen, so the gain is no test. It grew the metal in just 2 of 12 more that had been set aside as poorer tests. It grew a conducting nitride in 2 of 10 that did, and only from 450 °C. Of 28 that gave an oxide, another nitride or nothing, it wrongly grew the conductor in 11 (4 with that crowding), and nothing in 14. With O₂ or O₃ as the only co-reactant, all 12 processes of Co, Cu, Ni and W really gave oxides, but it gave the metal in 7. It was off by a mean 122 K (23% of the absolute temperature; +89 K with its sign) in 11 lowest reported temperatures of growth, most of all on the nitrides, against 79 K for guessing their median. In 11 temperatures of decomposition, many only bounds and none on Cu or Ni, it was off by 264 K (51%; +264 K), or 135 K (26%; +84 K) with graphite, against 66 K. Those figures count as 650 °C the 2 that didn't grow below that, and the 7 that didn't decompose (1 with graphite)."], "members": [{"member": "Si2Cl6 and then H2", "rev-vdW-DF2": 0.0, "r²SCAN+rVV10": 0.0, "optB88-vdW": 0.0, "RPBE": 0.0}, {"member": "Si2H6", "note": "Whether the film grows up to 400 °C in rev-vdW-DF2 is reversed if a metal atom can join or leave the film with one halogen, as at a kink.", "rev-vdW-DF2": 0.0, "r²SCAN+rVV10": 0.0, "RPBE": 0.0}, {"member": "Si3H8", "note": "Whether the film grows up to 400 °C in rev-vdW-DF2 is reversed if a metal atom can join or leave the film with one halogen, as at a kink.", "rev-vdW-DF2": 0.0, "r²SCAN+rVV10": 0.0, "RPBE": 0.0}, {"member": "SiCl4 and then H2", "rev-vdW-DF2": 0.0, "r²SCAN+rVV10": 0.0, "optB88-vdW": 0.0, "RPBE": 0.0}, {"member": "SiH2Cl2", "note": "Near or below the simulated amounts of Cl*, DFT's layers rebuild the face or react, so their saturation is unsure, and a real face may go on reacting.", "rev-vdW-DF2": 0.0, "r²SCAN+rVV10": 0.0, "optB88-vdW": 0.0, "RPBE": 0.0}, {"member": "SiH2I2", "rev-vdW-DF2": 0.0, "r²SCAN+rVV10": 0.0, "optB88-vdW": 0.0, "RPBE": 0.0}, {"member": "SiH3CH3", "rev-vdW-DF2": 0.0, "r²SCAN+rVV10": 0.0, "optB88-vdW": 0.0, "RPBE": 0.0}, {"member": "SiH3Cl", "note": "Whether the film grows up to 400 °C in rev-vdW-DF2 is reversed if a metal atom can join or leave the film with one halogen, as at a kink. Near or below the simulated amounts of Cl*, DFT's layers rebuild the face or react, so their saturation is unsure, and a real face may go on reacting.", "rev-vdW-DF2": 0.0, "r²SCAN+rVV10": 0.0, "optB88-vdW": 0.0, "RPBE": 0.0}, {"member": "SiH3N(CH3)2", "note": "Near or below the simulated amounts of N*, DFT's layers rebuild the face or react, so their saturation is unsure, and a real face may go on reacting.", "rev-vdW-DF2": 0.0, "r²SCAN+rVV10": 0.0, "optB88-vdW": 0.0, "RPBE": 0.0}, {"member": "SiH4", "note": "Whether the film grows up to 400 °C in rev-vdW-DF2 is reversed if a metal atom can join or leave the film with one halogen, as at a kink.", "rev-vdW-DF2": 0.0, "r²SCAN+rVV10": 0.0, "RPBE": 0.0}, {"member": "SiH4 and then H2", "note": "With shared crowding, 0 K. ", "r²SCAN+rVV10": 0.0, "RPBE": 0.0}, {"member": "SiHCl3 and then H2", "note": "In rev-vdW-DF2 at 300 to 400 °C a dose converts or removes nearly all of the main solid in the one layer within reach, so with a deeper reach it might go on. Near or below the simulated amounts of Cl*, DFT's layers rebuild the face or react, so their saturation is unsure, and a real face may go on reacting.", "rev-vdW-DF2": 0.0, "r²SCAN+rVV10": 0.0, "optB88-vdW": 0.0, "RPBE": 0.0}]}]}